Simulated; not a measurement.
{"formula": "Ba2As3", "space_group": "P2_1/c", "property": "Bader charges", "method": {"name": "r²SCAN+rVV10, with Bader's analysis of the density", "program": "our DFT code", "known_error": "In our tests on over 100 crystals, our DFT code's and VASP's mean charges of an element differed by 0.01 e in the median, and by about 0.3 e at most, in perchlorates, where our DFT code's match a calculation with all the electrons."}, "notes": ["Sites are numbered by element in the order of the structure's list, and are given only where an element's atoms differ by 0.05 e or more.", "A Bader charge is not an oxidation state: in a salt it's usually smaller, and in an alloy it also counts how the atoms share the space.", "Our own script averages the atoms' charges, and gives any maximum of the density on a bond between two like atoms of a non-metal or metalloid to those atoms."], "caution": "The crystal's structure or ground state is in some doubt; see the notes after the results.", "structure": {"cell": {"a": 6.57, "b": 12.614, "c": 14.862, "beta": 90.57}, "sites": [["Ba", "4e", 0.043, 0.2302, 0.2325], ["Ba", "4e", 0.2461, 0.6244, 0.01], ["Ba", "4e", 0.2543, 0.124, 0.9862], ["Ba", "4e", 0.4563, 0.5222, 0.239], ["As", "4e", 0.0251, 0.5128, 0.8284], ["As", "4e", 0.1178, 0.5518, 0.6701], ["As", "4e", 0.2387, 0.113, 0.4157], ["As", "4e", 0.266, 0.6358, 0.4248], ["As", "4e", 0.3949, 0.7037, 0.6785], ["As", "4e", 0.481, 0.7369, 0.8392]], "relaxed_in": "r²SCAN+rVV10", "starting_structure": "a guess, made by putting other elements into another crystal's structure, and relaxing or resizing it with learned potentials"}, "values": {"mean_charges_e": {"Ba": 1.31, "As": -0.87}, "charges_of_unlike_sites_e": {"Ba1": 1.29, "Ba2": 1.3, "Ba3": 1.36, "Ba4": 1.28, "As1": -0.74, "As2": -0.72, "As3": -1.16, "As4": -1.16, "As5": -0.7, "As6": -0.75}, "mean_basin_volumes_Å3": {"Ba": 28.2, "As": 32.5}}, "ground_state": {"method": "r²SCAN+rVV10", "program": "our DFT code", "energy_above_hull_meV_per_atom": 7, "magnetic_order": "none"}, "notes_on_the_results": {"notes": ["The remaining notes are on the crystal's structure and ground state.", "Learned potentials relaxed some other structures of this formula and put them higher, and DFT didn't calculate them, so one may still be lower.", "At its size, the gap in r²SCAN+rVV10 is typically 20 to 40% too narrow, by our tests, and can be under half the real one."]}, "run_times": {"this_property": ["Our DFT code, r²SCAN+rVV10 single point with Bader charges (40 atoms, 45 k-points): 1.9 min on 16 vCPUs (Intel Xeon)."]}}